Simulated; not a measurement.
{"formula": "BaAl2O4", "space_group": "P2_12_12_1", "property": "Raman spectrum", "method": {"name": "harmonic modes at Γ, from force constants, Born charges and Raman tensors by perturbation theory in r²SCAN, with Placzek's formula for a powder's areas at 532 nm and 300 K, off resonance", "program": "The DFT code, with our own scripts for the modes, their symmetries and their areas", "known_error": "In our tests on 40 insulators, half of 110 measured Raman lines were met within 1.4%, and nine in ten within 7%; the line of largest area was the one that is measured strongest in 8 of 10 crystals (whose spectra we took from memory), and no efficiency was set against a measured one."}, "notes": ["Strongest means of largest area. Widths aren't calculated, and a narrow line may stand taller.", "Only a few kinds of bond are examined in naming a mode's motion, so it may also stretch others.", "Stability away from Γ wasn't calculated.", "The remaining notes are on the crystal's structure and ground state.", "The gap in r²SCAN is typically 20 to 30% too narrow, by our tests."], "caution": "Some of these results are doubtful; see the notes after them.", "values": {"lines_allowed_by_symmetry": 81, "strongest_line_cm-1": 414, "strongest_line_percent_of_area": 26, "strongest_line_efficiency_1e-9_per_cm_per_sr": 22, "total_efficiency_1e-9_per_cm_per_sr": 83, "lines": [{"frequency_cm-1": 22, "symmetry": "B3", "area_percent_of_strongest": null, "kinetic_energy_and_motion": "O 80%"}, {"frequency_cm-1": 48, "symmetry": "B1", "area_percent_of_strongest": null, "kinetic_energy_and_motion": "O 51%, Ba 48%"}, {"frequency_cm-1": 62, "symmetry": "A", "area_percent_of_strongest": 5, "kinetic_energy_and_motion": "Ba 63%, O 27%"}, {"frequency_cm-1": 69, "symmetry": "A", "area_percent_of_strongest": 14, "kinetic_energy_and_motion": "Ba 80%, O 15%"}, {"frequency_cm-1": 72, "symmetry": "B2", "area_percent_of_strongest": 4, "kinetic_energy_and_motion": "Ba 76%, O 18%"}, {"frequency_cm-1": 75, "symmetry": "A", "area_percent_of_strongest": 17, "kinetic_energy_and_motion": "Ba 57%, O 37%"}, {"frequency_cm-1": 86, "symmetry": "B1", "area_percent_of_strongest": 8, "kinetic_energy_and_motion": "Ba 85%"}, {"frequency_cm-1": 86, "symmetry": "B2", "area_percent_of_strongest": 37, "kinetic_energy_and_motion": "Ba 52%, O 35%"}, {"frequency_cm-1": 89, "symmetry": "A", "area_percent_of_strongest": 32, "kinetic_energy_and_motion": "Ba 57%, O 31%"}, {"frequency_cm-1": 94, "symmetry": "B3", "area_percent_of_strongest": 2, "kinetic_energy_and_motion": "O 67%, Ba 19%"}, {"frequency_cm-1": 95, "symmetry": "B2", "area_percent_of_strongest": "<1", "kinetic_energy_and_motion": "Ba 71%, O 21%"}, {"frequency_cm-1": 105, "symmetry": "B1", "area_percent_of_strongest": 6, "kinetic_energy_and_motion": "Ba 46%, O 40%"}, {"frequency_cm-1": 105, "symmetry": "B3", "area_percent_of_strongest": "<1", "kinetic_energy_and_motion": "Ba 84%, O 16%"}, {"frequency_cm-1": 110, "symmetry": "A", "area_percent_of_strongest": 4, "kinetic_energy_and_motion": "O 61%, Ba 34%"}, {"frequency_cm-1": 114, "symmetry": "B2", "area_percent_of_strongest": 4, "kinetic_energy_and_motion": "Ba 45%, O 35%, Al 20%"}, {"frequency_cm-1": 116, "symmetry": "B1", "area_percent_of_strongest": 11, "kinetic_energy_and_motion": "O 47%, Ba 41%"}, {"frequency_cm-1": 132, "symmetry": "B3", "area_percent_of_strongest": 1, "kinetic_energy_and_motion": "Ba 91%"}, {"frequency_cm-1": 147, "symmetry": "A", "area_percent_of_strongest": "<1", "kinetic_energy_and_motion": "O 62%, Al 31%"}, {"frequency_cm-1": 152, "symmetry": "B3", "area_percent_of_strongest": 1, "kinetic_energy_and_motion": "O 45%, Ba 32%, Al 23%"}, {"frequency_cm-1": 157, "symmetry": "B1", "area_percent_of_strongest": 2, "kinetic_energy_and_motion": "O 48%, Al 32%, Ba 20%"}, {"frequency_cm-1": 199, "symmetry": "B2", "area_percent_of_strongest": "<1", "kinetic_energy_and_motion": "O 81%, Al 18%"}, {"frequency_cm-1": 202, "symmetry": "A", "area_percent_of_strongest": 11, "kinetic_energy_and_motion": "O 73%, Al 26%"}, {"frequency_cm-1": 209, "symmetry": "B3", "area_percent_of_strongest": 12, "kinetic_energy_and_motion": "O 80%, Al 18%"}, {"frequency_cm-1": 226, "symmetry": "B1", "area_percent_of_strongest": "<1", "kinetic_energy_and_motion": "O 77%, Al 22%"}, {"frequency_cm-1": 235, "symmetry": "A", "area_percent_of_strongest": 28, "kinetic_energy_and_motion": "O 77%, Al 22%"}, {"frequency_cm-1": 239, "symmetry": "B2", "area_percent_of_strongest": 16, "kinetic_energy_and_motion": "O 74%, Al 25%"}, {"frequency_cm-1": 257, "symmetry": "B3", "area_percent_of_strongest": "<1", "kinetic_energy_and_motion": "O 74%, Al 23%"}, {"frequency_cm-1": 265, "symmetry": "A", "area_percent_of_strongest": 2, "kinetic_energy_and_motion": "O 66%, Al 34%"}, {"frequency_cm-1": 267, "symmetry": "B2", "area_percent_of_strongest": 4, "kinetic_energy_and_motion": "O 80%, Al 20%"}, {"frequency_cm-1": 272, "symmetry": "B2", "area_percent_of_strongest": 2, "kinetic_energy_and_motion": "O 90%"}, {"frequency_cm-1": 279, "symmetry": "B1", "area_percent_of_strongest": 4, "kinetic_energy_and_motion": "O 67%, Al 30%"}, {"frequency_cm-1": 281, "symmetry": "B3", "area_percent_of_strongest": "<1", "kinetic_energy_and_motion": "O 62%, Al 38%"}, {"frequency_cm-1": 290, "symmetry": "A", "area_percent_of_strongest": 3, "kinetic_energy_and_motion": "O 59%, Al 41%"}, {"frequency_cm-1": 307, "symmetry": "B3", "area_percent_of_strongest": "<1", "kinetic_energy_and_motion": "Al 50%, O 49%"}, {"frequency_cm-1": 325, "symmetry": "B1", "area_percent_of_strongest": "<1", "kinetic_energy_and_motion": "O 71%, Al 29%"}, {"frequency_cm-1": 328, "symmetry": "B2", "area_percent_of_strongest": 2, "kinetic_energy_and_motion": "O 73%, Al 27%"}, {"frequency_cm-1": 346, "symmetry": "B1", "area_percent_of_strongest": 1, "kinetic_energy_and_motion": "O 91%"}, {"frequency_cm-1": 364, "symmetry": "B1", "area_percent_of_strongest": "<1", "kinetic_energy_and_motion": "O 89%"}, {"frequency_cm-1": 372, "symmetry": "B3", "area_percent_of_strongest": "<1", "kinetic_energy_and_motion": "O 88%"}, {"frequency_cm-1": 372, "symmetry": "A", "area_percent_of_strongest": 5, "kinetic_energy_and_motion": "O 79%, Al 21%"}, {"frequency_cm-1": 377, "symmetry": "B2", "area_percent_of_strongest": 3, "kinetic_energy_and_motion": "O 83%, Al 17%"}, {"frequency_cm-1": 385, "symmetry": "A", "area_percent_of_strongest": 5, "kinetic_energy_and_motion": "O 70%, Al 30%"}, {"frequency_cm-1": 396, "symmetry": "B1", "area_percent_of_strongest": 1, "kinetic_energy_and_motion": "O 71%, Al 29%"}, {"frequency_cm-1": 403, "symmetry": "B2", "area_percent_of_strongest": "<1", "kinetic_energy_and_motion": "O 63%, Al 36%"}, {"frequency_cm-1": 404, "symmetry": "B3", "area_percent_of_strongest": "<1", "kinetic_energy_and_motion": "O 62%, Al 37%"}, {"frequency_cm-1": 414, "symmetry": "A", "area_percent_of_strongest": 100, "kinetic_energy_and_motion": "O 89%"}, {"frequency_cm-1": 422, "symmetry": "B1", "area_percent_of_strongest": "<1", "kinetic_energy_and_motion": "Al 50%, O 50%"}, {"frequency_cm-1": 424, "symmetry": "B3", "area_percent_of_strongest": "<1", "kinetic_energy_and_motion": "O 54%, Al 46%"}, {"frequency_cm-1": 428, "symmetry": "B2", "area_percent_of_strongest": "<1", "kinetic_energy_and_motion": "O 63%, Al 37%"}, {"frequency_cm-1": 432, "symmetry": "A", "area_percent_of_strongest": "<1", "kinetic_energy_and_motion": "O 61%, Al 39%"}, {"frequency_cm-1": 448, "symmetry": "B3", "area_percent_of_strongest": 2, "kinetic_energy_and_motion": "O 70%, Al 29%"}, {"frequency_cm-1": 456, "symmetry": "B3", "area_percent_of_strongest": 2, "kinetic_energy_and_motion": "O 77%, Al 23%"}, {"frequency_cm-1": 510, "symmetry": "A", "area_percent_of_strongest": "<1", "kinetic_energy_and_motion": "O 56%, Al 44%"}, {"frequency_cm-1": 528, "symmetry": "B2", "area_percent_of_strongest": 3, "kinetic_energy_and_motion": "Al 57%, O 43%"}, {"frequency_cm-1": 568, "symmetry": "B1", "area_percent_of_strongest": "<1", "kinetic_energy_and_motion": "Al 58%, O 42%"}, {"frequency_cm-1": 574, "symmetry": "A", "area_percent_of_strongest": 9, "kinetic_energy_and_motion": "Al 87%; stretches Al–O"}, {"frequency_cm-1": 594, "symmetry": "B3", "area_percent_of_strongest": 1, "kinetic_energy_and_motion": "Al 82%, O 18%; stretches Al–O"}, {"frequency_cm-1": 608, "symmetry": "B1", "area_percent_of_strongest": 1, "kinetic_energy_and_motion": "Al 54%, O 46%"}, {"frequency_cm-1": 634, "symmetry": "B3", "area_percent_of_strongest": "<1", "kinetic_energy_and_motion": "Al 73%, O 27%; stretches Al–O"}, {"frequency_cm-1": 636, "symmetry": "B1", "area_percent_of_strongest": "<1", "kinetic_energy_and_motion": "Al 72%, O 28%; stretches Al–O"}, {"frequency_cm-1": 637, "symmetry": "A", "area_percent_of_strongest": "<1", "kinetic_energy_and_motion": "Al 73%, O 27%; stretches Al–O"}, {"frequency_cm-1": 641, "symmetry": "B2", "area_percent_of_strongest": "<1", "kinetic_energy_and_motion": "Al 75%, O 25%; stretches Al–O"}, {"frequency_cm-1": 643, "symmetry": "B2", "area_percent_of_strongest": "<1", "kinetic_energy_and_motion": "Al 72%, O 28%; stretches Al–O"}, {"frequency_cm-1": 678, "symmetry": "B1", "area_percent_of_strongest": 1, "kinetic_energy_and_motion": "Al 68%, O 31%; stretches Al–O"}, {"frequency_cm-1": 703, "symmetry": "B2", "area_percent_of_strongest": "<1", "kinetic_energy_and_motion": "Al 60%, O 40%; stretches Al–O"}, {"frequency_cm-1": 804, "symmetry": "B2", "area_percent_of_strongest": "<1", "kinetic_energy_and_motion": "O 86%; stretches Al–O"}, {"frequency_cm-1": 814, "symmetry": "A", "area_percent_of_strongest": 3, "kinetic_energy_and_motion": "O 72%, Al 28%; stretches Al–O"}, {"frequency_cm-1": 815, "symmetry": "B3", "area_percent_of_strongest": "<1", "kinetic_energy_and_motion": "O 72%, Al 28%; stretches Al–O"}, {"frequency_cm-1": 822, "symmetry": "B1", "area_percent_of_strongest": "<1", "kinetic_energy_and_motion": "O 74%, Al 26%; stretches Al–O"}, {"frequency_cm-1": 837, "symmetry": "B2", "area_percent_of_strongest": 3, "kinetic_energy_and_motion": "O 73%, Al 27%; stretches Al–O"}, {"frequency_cm-1": 839, "symmetry": "B1", "area_percent_of_strongest": "<1", "kinetic_energy_and_motion": "O 73%, Al 27%; stretches Al–O"}, {"frequency_cm-1": 843, "symmetry": "A", "area_percent_of_strongest": "<1", "kinetic_energy_and_motion": "O 73%, Al 27%; stretches Al–O"}, {"frequency_cm-1": 856, "symmetry": "A", "area_percent_of_strongest": "<1", "kinetic_energy_and_motion": "O 72%, Al 28%; stretches Al–O"}, {"frequency_cm-1": 857, "symmetry": "B3", "area_percent_of_strongest": "<1", "kinetic_energy_and_motion": "O 72%, Al 28%; stretches Al–O"}, {"frequency_cm-1": 863, "symmetry": "B1", "area_percent_of_strongest": "<1", "kinetic_energy_and_motion": "O 83%, Al 17%; stretches Al–O"}, {"frequency_cm-1": 883, "symmetry": "B2", "area_percent_of_strongest": "<1", "kinetic_energy_and_motion": "O 76%, Al 24%; stretches Al–O"}, {"frequency_cm-1": 886, "symmetry": "B3", "area_percent_of_strongest": "<1", "kinetic_energy_and_motion": "O 75%, Al 25%; stretches Al–O"}, {"frequency_cm-1": 898, "symmetry": "B2", "area_percent_of_strongest": "<1", "kinetic_energy_and_motion": "O 87%; stretches Al–O"}, {"frequency_cm-1": 916, "symmetry": "B1", "area_percent_of_strongest": "<1", "kinetic_energy_and_motion": "O 84%, Al 16%; stretches Al–O"}, {"frequency_cm-1": 930, "symmetry": "A", "area_percent_of_strongest": "<1", "kinetic_energy_and_motion": "O 82%, Al 18%; stretches Al–O"}, {"frequency_cm-1": 942, "symmetry": "B3", "area_percent_of_strongest": "<1", "kinetic_energy_and_motion": "O 80%, Al 20%; stretches Al–O"}], "optical_modes_by_where_symmetry_allows_them": {"Raman": "21A", "Raman and infrared": "20B1 + 20B2 + 20B3"}, "mean_electronic_permittivity": 2.86}, "structure": {"cell": {"a": 5.226, "b": 8.827, "c": 9.04}, "sites": [["Ba", "4a", 0.0042, 0.004, 0.2523], ["Al", "4a", 0.0122, 0.3086, 0.9183], ["Al", "4a", 0.0154, 0.6993, 0.9166], ["O", "4a", 0.0705, 0.5038, 0.9209], ["O", "4a", 0.1416, 0.7634, 0.7482], ["O", "4a", 0.1826, 0.7734, 0.069], ["O", "4a", 0.1855, 0.775, 0.429]], "relaxed_in": "r²SCAN", "starting_structure": "a guess, made by putting other elements into another crystal's structure, and relaxing or resizing it with learned potentials"}, "ground_state": {"method": "r²SCAN", "program": "dft", "energy_above_hull_meV_per_atom": 0, "magnetic_order": "none"}, "notes_on_the_results": {"notes": ["Its lines under 50 cm⁻¹ aren't counted among the strongest, in the shares or in the efficiencies. They lie close to the laser's own line, and their areas go nearly as the inverse square of an unsure frequency. As calculated, and in percent of the strongest line above 50 cm⁻¹, those areas are 79 at 22 and 37 at 48 cm⁻¹.", "In the vibration at 414 cm⁻¹, with the largest move of an atom taken as 0.1 Å, the first-order changes of length include +0.03 to +0.04 Å for Al–O (1.75 to 1.76 Å long) and −0.09 to 0.00 Å for Ba–O (2.74 to 3.06 Å long, and changing most at 2.74).", "For the three strongest lines above 50 cm⁻¹, the sites with at least 15% of the kinetic energy are: O4 (34%), O2 (28%) and O3 (27%) in the A line at 414 cm⁻¹; Ba (52%) and O2 (17%) in the B2 line at 86 cm⁻¹; Ba (57%) and O4 (17%) in the A line at 89 cm⁻¹. An element's sites are numbered in the structure's order.", "The polar mode at 22 cm⁻¹ is so soft that a small error in the forces would move it far.", "Polar modes are given at their transverse frequencies, with only the Raman area that is scattered within about 15 cm⁻¹ of those. Their longitudinal and oblique waves scatter at other frequencies, up to 955 cm⁻¹, and are left out of the lines, the total and the shares.", "The remaining notes are on the crystal's structure and ground state.", "The crystal's relaxation began in space group P2_1 with 28 atoms in the primitive cell, and ended within 0.03 Å of the higher symmetry of space group P2_12_12_1."]}, "run_times": {"this_property": ["r²SCAN DFPT Γ-point phonons, permittivity and Born charges with their ground state (28 atoms, 24 k-points, further k-points of its own for the field's response): 51 s on 16 vCPUs (AMD EPYC).", "r²SCAN DFPT Raman tensors and χ⁽²⁾ with their ground state (28 atoms, 12 k-points, 36-point k-mesh for the density and further k-points of its own for the field's response): 1.9 min on 16 vCPUs (Intel Xeon).", "Together these used 44 vCPU-minutes."]}}